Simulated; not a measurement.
{"kind": "a ferroelectric domain wall", "material": "BaTiO₃", "phase": "the tetragonal perovskite (P4mm), whose non-polar parent is cubic", "condition": "on its own relaxed lattice", "wall": "180° wall on (110)", "method": "Plane-wave PAW DFT at 0 K, with no applied field and no zero-point energy, in the DFT code, whose builds are named with the runs below. The main method is r²SCAN+rVV10, on whose forces the structures were relaxed. The periodic cell has 55 sites and two walls, and is 31 Å long. The learned potential PET-MAD proposed some starts and steps.", "no_result": "On relaxing in r²SCAN+rVV10, the domains didn't keep their structure. The wall or the domains' own phase may be unstable, or the wall too thick for this cell.", "run_times": ["r²SCAN+rVV10 relaxation of the unit cell, with starts or steps proposed by the learned potential PET-MAD, and its Berry phases (5 atoms): 33 s on 8 vCPUs (AMD EPYC).", "r²SCAN+rVV10 relaxations and elastic bands of a clean wall in the DFT code, with starts or steps proposed by the learned potential PET-MAD (55 atoms): 418 s on 8 vCPUs (AMD EPYC).", "r²SCAN relaxation of the unit cell, with starts or steps proposed by the learned potential PET-MAD, and its Berry phases (5 atoms): 33 s on 8 vCPUs (AMD EPYC).", "r²SCAN relaxations and elastic bands of a clean wall in the DFT code, with starts or steps proposed by the learned potential PET-MAD (55 atoms): 261 s on 8 vCPUs (AMD EPYC).", "PBEsol relaxation of the unit cell, with starts or steps proposed by the learned potential PET-MAD, and its Berry phases (5 atoms): 43 s on 8 vCPUs (AMD EPYC).", "PBEsol relaxations and elastic bands of a clean wall in the DFT code, with starts or steps proposed by the learned potential PET-MAD (55 atoms): 328 s on 8 vCPUs (AMD EPYC)."]}